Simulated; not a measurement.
{"subject": "Diffusion of Si in place of Ti, with one Ti vacancy, along the Σ5 (310)[001] symmetric tilt boundary of TiN (rock salt)", "series": ["Vacancies, alone or with a guest, diffusing along the Σ5 (310)[001] symmetric tilt boundary of TiN (rock salt), in which the moving element changes", "Diffusion of Si in place of Ti, with one Ti vacancy, along grain boundaries of TiN (rock salt), in which the boundary changes"], "method": "Plane-wave PAW r²SCAN, at a cutoff of 510 eV, with no spin–orbit coupling, zero-point energy, tunnelling or entropy. The periodic cell has 152 sites and one defect, 7.9 Å from its images. Its size is fixed, as are the atoms at its second boundary, 13.4 Å away. The perfect crystal's cell has 128 sites, and meshes that are about as dense. A learned potential proposed the defect's forms and the hops between them, some of several atoms at once, within about 4.5 Å of the boundary. An optimiser of ours then relaxed on r²SCAN's forces the forms that might be lowest, and the forms and saddles of the lowest routes, aiming at 0.03 eV/Å, on 6 k-points and with a Gaussian smearing of 0.25 eV. Those runs had no spin. It passed by those of the host's hops that the potential, corrected by the case's DFT results, put about 0.3 eV or more under their route's top. For some lesser hop it found only a path that stays under the route's top, and no saddle. Hops in which atoms pass from site to site in a ring round the cell were left out. Each relaxed hop was traced from end to end, in steps that move no atom by more than about 1 Å, so a short one may have no points but its ends and its top. No frequencies were calculated. Each energy is a single point on 36 k-points, with a search for lower electronic states, extrapolated from a smearing of 0.15 eV. There the program solves a few k-points and interpolates to the rest, and the search's trials take a coarser mesh. The other methods are such single points on r²SCAN's deciding structures, on 36 k-points, scaled to their own volume of TiN: PBEsol (480 eV, lengths × 0.9931) and RPBE (480 eV, lengths × 1.01). Lengths, charges and moments are r²SCAN's. A route is a chain of hops that carries Si on without end, at least partly along the named direction, and its migration barrier is its highest point over that defect's lowest form. A guest and its vacancy or extra atom travel together, within about half the cell's width, so routes on which they part are left out. Of the host's atoms only Ti was sent from site to site, so forms and routes with antisites weren't sought, though any that turned up count. They could raise or lower the barrier. Each migration barrier counts from the lowest state in its own cell, so where the boundary binds the mover it can have a higher one than the crystal and still carry more.", "known_errors": "In random cases without a gap, a second search, twice as hard and on another potential, changed the easiest direction's value by 0.03 eV on average (2% of the mean value), and by over 0.1 eV in 4 of 32, and the other direction's by 0.02 eV on average (1% of the mean value), and by over 0.1 eV in 3 of 32. In tests, mostly of metals' grain boundaries, a new search in a cell of about twice the area changed the easiest direction's value by 0.15 eV on average (8% of the mean value), and by over 0.1 eV in 7 of 12, and the other direction's by 0.13 eV on average (6% of the mean value), and by over 0.1 eV in 3 of 11. One ordered boundary or interface at 0 K isn't a real one, which is more disordered and has many routes.", "lab_check": "Too few measurements could be compared to pass or fail our migration barriers in conducting compounds. The mean error of r²SCAN was 1.56 eV for 3 loosely measured activation energies of guests in films of TiN (205% of their size, with all of ours too high). Such measurements disagree widely, and a film may have open gaps between its grains.", "clean_boundary": {"method": "r²SCAN", "crystal": "rock salt", "sigma": 5, "disorientation_deg": 36.87, "energy_J_m2": 1.994, "excess_volume_A": 0.64, "work_of_separation_J_m2": 2.0, "roomiest_hole_radius_A": 2.1, "roomiest_hole_radius_in_the_bulk_A": 1.83, "repeat_in_coincidence_cells": 1, "found_by": "A search of 609 trials on interatomic potentials, ranked by the learned PET-MAD, varied the grains' slide, the boundary's number of atoms and its repeat, at the crystal's composition. r²SCAN relaxed the lowest candidates, and this is the lowest of those that ended soundly, or the simplest that ties with it. Another form lies within 3% of its energy."}, "in_the_perfect_crystal": [{"defect": "Si in place of Ti, with one Ti vacancy", "searched": {"PET-MAD": {"starts": 20, "forms": 7, "paths": 37}, "r²SCAN": {"forms": 3, "paths": 2}}, "forms": [{"form": "A", "Si": {"neighbours_A": {"N": [1.85, 1.93, 1.97, 1.98, 1.98, 1.98]}, "next_atom_beyond_those_A": 3.0, "Voronoi_volume_A3": 7.4, "from_the_nearest_Ti_site_A": 0.01, "Bader_charge_e": 3.08}, "emptiest_Ti_site_before_it_was_emptied": {"neighbours_A": {"N": [2.12, 2.12, 2.12, 2.12, 2.12, 2.12]}, "next_atom_beyond_those_A": 2.99, "Voronoi_volume_A3": 9.5}, "nearest_atom_to_that_site_now_A": 2.16, "Si_to_that_A": 4.23, "over_the_lowest_form_eV": {"r²SCAN": 0.0}}, {"form": "B", "Si": {"neighbours_A": {"N": [1.86, 1.86, 1.95, 1.95, 2.11, 2.14]}, "next_atom_beyond_those_A": 2.9, "Voronoi_volume_A3": 7.7, "from_the_nearest_Ti_site_A": 0.18, "Bader_charge_e": 3.04}, "emptiest_Ti_site_before_it_was_emptied": {"neighbours_A": {"N": [2.12, 2.12, 2.12, 2.12, 2.12, 2.12]}, "next_atom_beyond_those_A": 2.99, "Voronoi_volume_A3": 9.5}, "nearest_atom_to_that_site_now_A": 2.17, "Si_to_that_A": 2.82, "over_the_lowest_form_eV": {"r²SCAN": 0.41}}], "main_hops": [{"hop": 1, "between_forms": ["B", "B"], "atoms_that_move_A": [["Ti", 2.9]], "Ti_at_the_top": {"neighbours_A": {"N": [1.83, 1.94, 2.07, 2.07]}, "next_atom_beyond_those_A": 2.4, "Voronoi_volume_A3": 10.8, "Bader_charge_e": 1.82}, "top_over_its_two_ends_eV": {"r²SCAN": [3.29, 3.29]}, "top_over_the_lowest_form_eV": {"r²SCAN": 3.7}}], "lowest_route_in_any_direction": {"hops_in_a_repeat": 5, "repeat_A": 3.0, "highest_hop": 1, "migration_barrier_eV": {"r²SCAN": 3.7, "PBEsol": 3.97, "RPBE": 3.32}}}], "at_the_boundary": [{"defect": "Si in place of Ti, with one Ti vacancy", "searched": {"PET-MAD": {"starts": 112, "forms": 133, "paths": 1259}, "r²SCAN": {"forms": 28, "paths": 20, "further_tops_looked_at": 28}}, "forms": [{"form": "A", "Si": {"height_A": 0.38, "neighbours_A": {"N": [1.78, 1.79, 1.79]}, "next_atom_beyond_those_A": 2.52, "Voronoi_volume_A3": 10.2, "from_the_nearest_Ti_site_A": 0.73, "Bader_charge_e": 2.05}, "emptiest_Ti_site_before_it_was_emptied": {"height_A": 0.69, "neighbours_A": {"N": [2.04, 2.08, 2.12, 2.12, 2.29]}, "next_atom_beyond_those_A": 2.88, "Voronoi_volume_A3": 11.5}, "nearest_atom_to_that_site_now_A": 2.04, "Si_to_that_A": 4.29, "over_the_lowest_form_eV": {"r²SCAN": 0.0}}, {"form": "B", "Si": {"height_A": 1.04, "neighbours_A": {"N": [1.73, 1.73, 1.79, 1.82]}, "next_atom_beyond_those_A": 2.6, "Voronoi_volume_A3": 8.8, "from_the_nearest_Ti_site_A": 0.47, "Bader_charge_e": 3.06}, "emptiest_Ti_site_before_it_was_emptied": {"height_A": 0.69, "neighbours_A": {"N": [2.04, 2.08, 2.12, 2.12, 2.29]}, "next_atom_beyond_those_A": 2.88, "Voronoi_volume_A3": 11.5}, "nearest_atom_to_that_site_now_A": 2.01, "Si_to_that_A": 4.26, "over_the_lowest_form_eV": {"r²SCAN": 0.09}}, {"form": "C", "Si": {"height_A": 2.24, "neighbours_A": {"N": [1.73, 1.77, 1.84, 1.92]}, "next_atom_beyond_those_A": 2.54, "Voronoi_volume_A3": 8.4, "from_the_nearest_Ti_site_A": 0.5, "Bader_charge_e": 3.07}, "emptiest_Ti_site_before_it_was_emptied": {"height_A": 0.69, "neighbours_A": {"N": [2.04, 2.08, 2.12, 2.12, 2.29]}, "next_atom_beyond_those_A": 2.88, "Voronoi_volume_A3": 11.5}, "nearest_atom_to_that_site_now_A": 2.07, "Si_to_that_A": 2.44, "over_the_lowest_form_eV": {"r²SCAN": 0.91}}, {"form": "D", "Si": {"height_A": 0.85, "neighbours_A": {"N": [1.72, 1.75, 1.87, 1.89]}, "next_atom_beyond_those_A": 2.73, "Voronoi_volume_A3": 9.2, "from_the_nearest_Ti_site_A": 0.52, "Bader_charge_e": 3.05}, "emptiest_Ti_site_before_it_was_emptied": {"height_A": 0.69, "neighbours_A": {"N": [2.04, 2.08, 2.12, 2.12, 2.29]}, "next_atom_beyond_those_A": 2.88, "Voronoi_volume_A3": 11.5}, "nearest_atom_to_that_site_now_A": 2.09, "Si_to_that_A": 2.65, "over_the_lowest_form_eV": {"r²SCAN": 0.99}}, {"form": "E", "Si": {"height_A": 2.04, "neighbours_A": {"N": [1.81, 1.86, 1.91]}, "next_atom_beyond_those_A": 2.4, "Voronoi_volume_A3": 10.7, "from_the_nearest_Ti_site_A": 0.41, "Bader_charge_e": 2.02}, "emptiest_Ti_site_before_it_was_emptied": {"height_A": 0.69, "neighbours_A": {"N": [2.04, 2.08, 2.12, 2.12, 2.29]}, "next_atom_beyond_those_A": 2.88, "Voronoi_volume_A3": 11.5}, "nearest_atom_to_that_site_now_A": 2.12, "Si_to_that_A": 2.84, "over_the_lowest_form_eV": {"r²SCAN": 1.18}}, {"form": "F", "Si": {"height_A": 0.28, "neighbours_A": {"N": [1.71, 1.72]}, "next_atom_beyond_those_A": 2.54, "Voronoi_volume_A3": 12.9, "from_the_nearest_Ti_site_A": 1.32, "Bader_charge_e": 1.71}, "emptiest_Ti_site_before_it_was_emptied": {"height_A": 1.06, "neighbours_A": {"N": [2.05, 2.05, 2.12, 2.12, 2.24, 2.4]}, "next_atom_beyond_those_A": 2.94, "Voronoi_volume_A3": 10.3}, "nearest_atom_to_that_site_now_A": 1.93, "Si_to_that_A": 1.93, "over_the_lowest_form_eV": {"r²SCAN": 1.49}}, {"form": "G", "Si": {"height_A": 2.13, "neighbours_A": {"N": [1.74, 1.81, 1.89]}, "next_atom_beyond_those_A": 2.61, "Voronoi_volume_A3": 10.5, "from_the_nearest_Ti_site_A": 0.59, "Bader_charge_e": 2.01}, "emptiest_Ti_site_before_it_was_emptied": {"height_A": 2.58, "neighbours_A": {"N": [2.06, 2.06, 2.12, 2.12, 2.14, 2.18]}, "next_atom_beyond_those_A": 2.94, "Voronoi_volume_A3": 9.4}, "nearest_atom_to_that_site_now_A": 2.11, "Si_to_that_A": 2.41, "over_the_lowest_form_eV": {"r²SCAN": 1.5}}, {"form": "H", "Si": {"height_A": 0.76, "neighbours_A": {"N": [1.75, 1.84, 1.86]}, "next_atom_beyond_those_A": 2.66, "Voronoi_volume_A3": 11.0, "from_the_nearest_Ti_site_A": 0.49, "Bader_charge_e": 2.05}, "emptiest_Ti_site_before_it_was_emptied": {"height_A": 2.58, "neighbours_A": {"N": [2.06, 2.06, 2.12, 2.12, 2.14, 2.18]}, "next_atom_beyond_those_A": 2.94, "Voronoi_volume_A3": 9.4}, "nearest_atom_to_that_site_now_A": 2.07, "Si_to_that_A": 2.76, "over_the_lowest_form_eV": {"r²SCAN": 2.19}}, {"form": "I", "Si": {"height_A": 0.84, "neighbours_A": {"N": [1.71, 1.74, 1.84, 1.96]}, "next_atom_beyond_those_A": 2.77, "Voronoi_volume_A3": 9.2, "from_the_nearest_Ti_site_A": 0.49, "Bader_charge_e": 3.06}, "emptiest_Ti_site_before_it_was_emptied": {"height_A": 0.69, "neighbours_A": {"N": [2.04, 2.08, 2.12, 2.12, 2.29]}, "next_atom_beyond_those_A": 2.88, "Voronoi_volume_A3": 11.5}, "nearest_atom_to_that_site_now_A": 1.78, "Si_to_that_A": 2.68, "host_atoms_well_off_their_sites": 1, "over_the_lowest_form_eV": {"r²SCAN": 2.76}}], "main_hops": [{"hop": 1, "between_forms": ["H", "C"], "atoms_that_move_A": [["Si", 2.26]], "Si_at_the_top": {"height_A": 1.47, "neighbours_A": {"N": [1.65, 1.7, 1.78]}, "next_atom_beyond_those_A": 2.42, "Voronoi_volume_A3": 10.1, "Bader_charge_e": 2.95}, "top_over_its_two_ends_eV": {"r²SCAN": [0.41, 1.69]}, "top_over_the_lowest_form_eV": {"r²SCAN": 2.6}}, {"hop": 2, "between_forms": ["B", "one that isn't listed"], "atoms_that_move_A": [["Ti", 2.93]], "Ti_at_the_top": {"height_A": 0.07, "neighbours_A": {"N": [1.91, 2.03]}, "next_atom_beyond_those_A": 2.33, "Voronoi_volume_A3": 14.9, "Bader_charge_e": 1.58, "moment_muB": 0.7}, "top_over_the_lowest_form_eV": {"r²SCAN": 3.0}}, {"hop": 3, "between_forms": ["B", "F"], "atoms_that_move_A": [["Ti", 2.87], ["Si", 1.29]], "Si_at_the_top": {"height_A": 0.41, "neighbours_A": {"N": [1.77, 1.78, 1.8]}, "next_atom_beyond_those_A": 2.55, "Voronoi_volume_A3": 10.3, "Bader_charge_e": 2.07, "moment_muB": 0.0}, "top_over_its_two_ends_eV": {"r²SCAN": [2.98, 1.58]}, "top_over_the_lowest_form_eV": {"r²SCAN": 3.07}}, {"hop": 4, "between_forms": ["I", "D"], "atoms_that_move_A": [["Ti", 1.65]], "Ti_at_the_top": {"height_A": 1.42, "neighbours_A": {"N": [1.95, 1.99]}, "next_atom_beyond_those_A": 2.49, "Voronoi_volume_A3": 12.1, "Bader_charge_e": 1.77}, "top_over_its_two_ends_eV": {"r²SCAN": [0.33, 2.11]}, "top_over_the_lowest_form_eV": {"r²SCAN": 3.1}}, {"hop": 5, "between_forms": ["one that isn't listed", "C"], "atoms_that_move_A": [["Ti", 1.62]], "Ti_at_the_top": {"height_A": 1.45, "neighbours_A": {"N": [1.94, 2.02]}, "next_atom_beyond_those_A": 2.41, "Voronoi_volume_A3": 12.0, "Bader_charge_e": 1.7}, "top_over_the_lowest_form_eV": {"r²SCAN": 3.14}}, {"hop": 6, "between_forms": ["E", "G"], "atoms_that_move_A": [["Ti", 2.82]], "Ti_at_the_top": {"height_A": 1.05, "neighbours_A": {"N": [1.89, 1.9]}, "next_atom_beyond_those_A": 2.25, "Voronoi_volume_A3": 12.2, "Bader_charge_e": 1.81}, "top_over_its_two_ends_eV": {"r²SCAN": [2.01, 1.69]}, "top_over_the_lowest_form_eV": {"r²SCAN": 3.19}}], "lowest_route_along_[001]": {"hops_in_a_repeat": 20, "repeat_A": {"[001]": 4.23, "[1-30]": 0.0}, "highest_hop": 6, "migration_barrier_eV": {"r²SCAN": 3.19, "PBEsol": 3.09, "RPBE": 2.99}}, "lowest_route_along_[1-30]": {"hops_in_a_repeat": 18, "repeat_A": {"[001]": 0.0, "[1-30]": 6.69}, "highest_hop": 4, "migration_barrier_eV": {"r²SCAN": 3.1, "PBEsol": 3.15, "RPBE": 2.89}}}], "result": {"in the perfect crystal": {"migration_barrier_eV": {"r²SCAN": 3.7, "PBEsol": 3.97, "RPBE": 3.32}}, "along [001]": {"migration_barrier_eV": {"r²SCAN": 3.19, "PBEsol": 3.09, "RPBE": 2.99}}, "along [1-30]": {"migration_barrier_eV": {"r²SCAN": 3.1, "PBEsol": 3.15, "RPBE": 2.89}}, "segregation_energy_eV_negative_if_bound": {"r²SCAN": -1.24, "PBEsol": -0.87, "RPBE": -1.15}, "easiest_top_over_the_lowest_state_in_the_perfect_crystal_eV": {"r²SCAN": 1.86, "PBEsol": 2.22, "RPBE": 1.74}, "easiest_direction_less_the_perfect_crystal_eV": {"r²SCAN": -0.61, "PBEsol": -0.88, "RPBE": -0.43}, "agreement": "The methods agree on the sign. In r²SCAN, PBEsol and RPBE the migration barrier is lower along the boundary. They span 0.45 eV, or 51% of the largest.", "with_the_segregation_energy_counted": {"about": "That difference plus the segregation energy is the change in the activation energy of the flux that this defect carries, while it's dilute and in equilibrium with the perfect crystal. A strongly bound one soon fills its sites, and then gains less. Another defect may carry more.", "easiest_direction_less_the_perfect_crystal_eV": {"r²SCAN": -1.84, "PBEsol": -1.75, "RPBE": -1.58}, "agreement": "The methods agree on the sign. In r²SCAN, PBEsol and RPBE that flux has a lower activation energy along the boundary. They span 0.26 eV, or 14% of the largest."}, "log10_rates": {"about": "The common logarithm of (kT/h) exp(−E/kT), per second, with that migration barrier as E. The prefactor is assumed, and entropies and correlation are left out, so it may be off by a few powers of ten. It's for a defect that is already there.", "at_100_C": {"easiest direction": {"r²SCAN": -29.0, "PBEsol": -28.8, "RPBE": -26.1, "spread": 2.9}, "perfect crystal": {"r²SCAN": -37.1, "PBEsol": -40.7, "RPBE": -31.9, "spread": 8.8}}, "at_400_C": {"easiest direction": {"r²SCAN": -10.1, "PBEsol": -10.0, "RPBE": -8.5, "spread": 1.6}, "perfect crystal": {"r²SCAN": -14.6, "PBEsol": -16.6, "RPBE": -11.7, "spread": 4.9}}}}, "structures": {"of": "Si in place of Ti, with one Ti vacancy, at the boundary, relaxed in r²SCAN", "cell_A": [[4.2322, 6.6917, 0.0], [-4.2322, 6.6917, 0.0], [0.0, 0.0, 26.7021]], "boundary_at_z_A": 13.35, "symbols": "N N N N N N N N Ti Ti Ti Ti Ti Ti Ti Ti N N N N N N N N N N N N N N N N N N N N N N N N N N N N N N N N N N N N N N N N N N N N N N N N N N N N N N N N N N N N N N N N N N N N Ti Ti Ti Ti Ti Ti Ti Ti Ti Ti Ti Ti Ti Ti Ti Ti Ti Ti Ti Ti Ti Ti Ti Ti Ti Ti Ti Ti Ti Ti Ti Ti Ti Ti Ti Ti Ti Ti Ti Ti Ti Ti Ti Ti Ti Ti Ti Ti Ti Ti Ti Ti Ti Ti Ti Ti Ti Ti Ti Ti Ti Ti Ti Ti Ti Ti Si", "lowest_form_A": [[2.12, 6.31, 0.65], [0.0, 4.24, 1.18], [0.0, 0.9, 25.52], [2.12, 2.97, 26.06], [2.12, 13.0, 0.65], [0.0, 10.93, 1.18], [0.0, 7.59, 25.52], [2.12, 9.66, 26.06], [0.0, 6.26, 0.69], [2.12, 4.11, 1.06], [2.12, 0.76, 25.64], [0.0, 2.92, 26.01], [0.0, 12.96, 0.69], [2.12, 10.8, 1.06], [2.12, 7.46, 25.64], [0.0, 9.61, 26.01], [2.12, 2.38, 2.12], [0.0, 0.36, 2.58], [2.12, 5.05, 3.3], [0.0, 3.07, 4.03], [2.12, 1.05, 4.66], [0.0, 5.74, 5.33], [2.12, 3.76, 6.04], [0.0, 1.74, 6.64], [2.12, 6.44, 7.33], [-0.0, 4.46, 8.01], [2.12, 2.46, 8.69], [0.0, 0.43, 9.34], [2.12, 5.16, 10.1], [0.0, 3.13, 10.56], [2.11, 1.16, 11.28], [0.0, 5.97, 12.09], [1.64, 3.77, 12.69], [2.11, 0.33, 14.0], [0.0, 2.27, 14.66], [2.13, 4.2, 15.43], [-0.0, 6.26, 15.97], [2.12, 1.55, 16.7], [0.0, 3.57, 17.41], [2.12, 5.59, 18.0], [0.0, 0.91, 18.7], [2.12, 2.92, 19.38], [0.0, 4.94, 20.03], [2.12, 0.26, 20.69], [0.0, 2.26, 21.39], [2.12, 4.28, 22.05], [0.0, 6.31, 22.69], [2.12, 1.62, 23.43], [0.0, 3.64, 24.12], [2.12, 5.67, 24.6], [2.12, 9.07, 2.12], [0.0, 7.05, 2.59], [2.12, 11.74, 3.3], [-0.0, 9.76, 4.03], [2.11, 7.74, 4.66], [0.0, 12.43, 5.33], [2.11, 10.46, 6.04], [0.0, 8.44, 6.66], [2.12, 13.13, 7.33], [0.0, 11.15, 8.04], [2.12, 9.15, 8.69], [0.0, 7.14, 9.35], [2.11, 11.86, 10.1], [0.0, 9.83, 10.73], [2.12, 7.86, 11.28], [0.0, 12.7, 12.19], [2.6, 10.46, 12.68], [2.12, 7.02, 14.0], [0.0, 9.0, 14.57], [2.1, 10.9, 15.42], [0.0, 12.93, 15.93], [2.12, 8.24, 16.7], [0.0, 10.27, 17.35], [2.12, 12.28, 18.0], [0.0, 7.6, 18.69], [2.12, 9.61, 19.38], [0.0, 11.63, 20.03], [2.12, 6.96, 20.69], [0.0, 8.96, 21.38], [2.12, 10.97, 22.05], [0.0, 13.0, 22.69], [2.12, 8.32, 23.43], [0.0, 10.34, 24.12], [2.12, 12.36, 24.6], [-0.0, 2.41, 2.16], [2.12, 0.37, 2.57], [0.0, 5.06, 3.29], [2.12, 3.08, 4.05], [-0.0, 1.02, 4.66], [2.12, 5.76, 5.35], [0.0, 3.75, 6.0], [2.12, 1.75, 6.68], [0.0, 6.45, 7.38], [2.14, 4.44, 8.03], [0.0, 2.49, 8.61], [2.13, 0.44, 9.3], [0.0, 5.11, 10.03], [2.09, 3.14, 10.78], [0.0, 1.2, 11.14], [2.24, 6.08, 12.15], [0.0, 0.35, 14.08], [2.08, 2.58, 14.19], [-0.0, 4.2, 15.49], [2.13, 6.27, 15.94], [0.0, 1.56, 16.68], [2.11, 3.52, 17.38], [0.0, 5.62, 17.99], [2.12, 0.89, 18.73], [0.0, 2.93, 19.35], [2.12, 4.93, 20.04], [0.0, 0.25, 20.72], [2.12, 2.29, 21.36], [0.0, 4.25, 22.08], [2.12, 6.33, 22.65], [0.0, 1.63, 23.42], [2.12, 3.66, 24.12], [0.0, 5.71, 24.56], [-0.0, 9.1, 2.16], [2.11, 7.06, 2.57], [0.0, 11.75, 3.3], [2.12, 9.77, 4.05], [0.0, 7.71, 4.66], [2.11, 12.46, 5.35], [0.0, 10.44, 5.98], [2.12, 8.44, 6.68], [0.0, 13.14, 7.38], [2.09, 11.14, 8.03], [0.0, 9.17, 8.66], [2.1, 7.13, 9.3], [0.0, 11.78, 10.17], [2.14, 9.84, 10.78], [0.0, 7.88, 11.18], [2.0, 12.77, 12.15], [-0.0, 6.98, 14.08], [2.16, 9.27, 14.19], [0.0, 10.81, 15.46], [2.1, 12.96, 15.94], [0.0, 8.24, 16.67], [2.12, 10.22, 17.38], [-0.0, 12.32, 17.98], [2.12, 7.58, 18.73], [0.0, 9.62, 19.33], [2.11, 11.63, 20.04], [0.0, 6.95, 20.72], [2.12, 8.98, 21.36], [0.0, 10.94, 22.07], [2.12, 13.02, 22.65], [0.0, 8.32, 23.43], [2.12, 10.36, 24.12], [0.0, 12.4, 24.56], [0.0, 4.43, 12.98]], "top_of_the_easiest_route_A": [[2.12, 6.31, 0.65], [0.0, 4.24, 1.18], [0.0, 0.9, 25.52], [2.12, 2.97, 26.06], [2.12, 13.0, 0.65], [0.0, 10.93, 1.18], [0.0, 7.59, 25.52], [2.12, 9.66, 26.06], [0.0, 6.26, 0.69], [2.12, 4.11, 1.06], [2.12, 0.76, 25.64], [0.0, 2.92, 26.01], [0.0, 12.96, 0.69], [2.12, 10.8, 1.06], [2.12, 7.46, 25.64], [0.0, 9.61, 26.01], [2.12, 2.39, 2.13], [-0.0, 0.36, 2.58], [2.11, 5.06, 3.3], [-0.0, 3.08, 4.03], [2.11, 1.06, 4.67], [-0.0, 5.76, 5.34], [2.11, 3.78, 6.05], [-0.0, 1.76, 6.68], [2.12, 6.46, 7.34], [-0.0, 4.47, 8.05], [2.11, 2.48, 8.7], [0.0, 0.46, 9.32], [2.11, 5.18, 10.09], [0.01, 3.18, 10.69], [2.09, 1.21, 11.3], [-0.01, 6.06, 12.15], [2.25, 3.85, 12.69], [2.14, -0.02, 14.0], [0.38, 2.28, 14.39], [2.09, 4.23, 15.42], [0.01, 6.23, 15.91], [2.12, 1.52, 16.74], [-0.0, 3.56, 17.34], [2.12, 5.58, 17.98], [0.01, 0.9, 18.68], [2.12, 2.91, 19.37], [0.0, 4.93, 20.02], [2.12, 0.25, 20.69], [0.0, 2.26, 21.37], [2.12, 4.28, 22.05], [0.0, 6.31, 22.68], [2.12, 1.62, 23.42], [0.0, 3.64, 24.11], [2.12, 5.67, 24.6], [2.12, 9.08, 2.13], [-0.0, 7.06, 2.59], [2.12, 11.76, 3.31], [-0.0, 9.77, 4.04], [2.11, 7.76, 4.67], [-0.0, 12.44, 5.32], [2.11, 10.48, 6.05], [-0.0, 8.46, 6.68], [2.11, 13.16, 7.35], [-0.0, 11.18, 8.04], [2.11, 9.17, 8.69], [0.0, 7.16, 9.35], [2.12, 11.89, 10.09], [-0.01, 9.9, 10.74], [2.11, 7.81, 11.24], [0.03, 12.61, 12.14], [2.13, 10.02, 12.7], [2.13, 7.02, 13.98], [-0.33, 9.06, 14.44], [2.13, 10.87, 15.45], [0.0, 12.91, 15.99], [2.12, 8.24, 16.62], [0.0, 10.25, 17.38], [2.12, 12.26, 18.01], [0.0, 7.59, 18.68], [2.12, 9.6, 19.37], [0.0, 11.62, 20.03], [2.12, 6.95, 20.67], [0.0, 8.95, 21.38], [2.12, 10.96, 22.05], [0.0, 13.0, 22.68], [2.12, 8.31, 23.42], [0.0, 10.33, 24.12], [2.12, 12.36, 24.6], [-0.0, 2.42, 2.17], [2.12, 0.37, 2.57], [-0.0, 5.07, 3.31], [2.11, 3.1, 4.06], [0.0, 1.04, 4.66], [2.12, 5.79, 5.38], [-0.0, 3.76, 5.99], [2.12, 1.77, 6.71], [0.0, 6.48, 7.41], [2.08, 4.46, 8.03], [0.0, 2.48, 8.72], [2.03, 0.48, 9.32], [-0.0, 5.19, 10.15], [2.12, 3.15, 10.79], [-0.36, 1.73, 11.93], [2.05, 5.99, 12.2], [0.15, 0.07, 14.04], [-0.07, 4.16, 15.46], [2.11, 6.31, 15.86], [0.07, 1.52, 16.63], [2.13, 3.53, 17.39], [0.02, 5.6, 17.97], [2.11, 0.88, 18.73], [-0.0, 2.92, 19.32], [2.11, 4.93, 20.03], [0.01, 0.25, 20.71], [2.12, 2.28, 21.35], [0.0, 4.24, 22.06], [2.12, 6.33, 22.65], [-0.0, 1.63, 23.42], [2.12, 3.66, 24.12], [0.0, 5.71, 24.56], [-0.0, 9.11, 2.17], [2.11, 7.06, 2.57], [-0.0, 11.76, 3.32], [2.12, 9.78, 4.07], [-0.0, 7.72, 4.65], [2.11, 12.48, 5.37], [-0.0, 10.45, 6.0], [2.11, 8.46, 6.7], [-0.01, 13.14, 7.33], [2.14, 11.17, 8.02], [-0.01, 9.21, 8.71], [2.2, 7.14, 9.31], [0.0, 11.9, 10.13], [2.09, 9.88, 10.7], [0.04, 7.88, 11.15], [2.17, 12.84, 12.08], [0.09, 10.58, 12.68], [-0.11, 7.01, 14.01], [2.08, 9.13, 14.36], [0.06, 10.89, 15.49], [2.14, 12.9, 15.96], [-0.05, 8.24, 16.66], [2.1, 10.19, 17.39], [-0.01, 12.3, 18.0], [2.13, 7.57, 18.69], [0.0, 9.61, 19.34], [2.12, 11.62, 20.03], [0.0, 6.94, 20.71], [2.12, 8.97, 21.35], [0.0, 10.94, 22.06], [2.12, 13.02, 22.65], [0.0, 8.32, 23.42], [2.12, 10.35, 24.12], [0.0, 12.4, 24.56], [2.07, 3.01, 14.18]]}, "run_times": ["search for forms and paths on the learned potential PET-MAD (151 atoms): 6,074 s on 16 vCPUs (AMD EPYC).", "r²SCAN relaxations of forms, paths and saddles in the DFT code, 17 runs (151 atoms): 11 to 177 s each on one H100.", "force constants on the learned potential PET-MAD, from which DFT's optimiser starts, 13 runs (151 atoms): 38 to 183 s each on 8 vCPUs (AMD EPYC, Intel Xeon).", "search for forms and paths on the learned potential PET-MAD, 19 runs (127 to 151 atoms): 2 to 1,929 s each on 8 vCPUs (AMD EPYC, Intel Xeon).", "r²SCAN single point, with a search for lower electronic states, in the DFT code, 15 runs (151 atoms): 37 to 84 s each on one H100.", "PBEsol stresses of the perfect crystal, for its lattice, in the DFT code (2 atoms): 5 s on 16 vCPUs (AMD EPYC).", "PBEsol single point, with a search for lower electronic states, in the DFT code, 5 runs (151 atoms): 24 to 36 s each on one H100.", "RPBE stresses of the perfect crystal, for its lattice, in the DFT code (2 atoms): 5 s on 16 vCPUs (AMD EPYC).", "RPBE single point, with a search for lower electronic states, in the DFT code, 5 runs (151 atoms): 23 to 31 s each on one H100.", "r²SCAN single point, with a search for lower electronic states, in the DFT code, 5 runs (127 to 152 atoms): 266 to 600 s each on 16 vCPUs (AMD EPYC).", "PBEsol single point, with a search for lower electronic states, in the DFT code, 2 runs (128 to 152 atoms): 151 to 347 s each on 16 vCPUs (AMD EPYC).", "RPBE single point, with a search for lower electronic states, in the DFT code, 2 runs (128 to 152 atoms): 141 to 306 s each on 16 vCPUs (AMD EPYC).", "r²SCAN relaxations of forms, paths and saddles in the DFT code, 6 runs (127 atoms): 320 to 1,824 s each on 8 vCPUs (AMD EPYC).", "PBEsol single point, with a search for lower electronic states, in the DFT code, 2 runs (127 atoms): 20 to 23 s each on one H200.", "RPBE single point, with a search for lower electronic states, in the DFT code, 2 runs (127 atoms): 18 to 23 s each on one H200."]}